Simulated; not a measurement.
{"series": "Interstitial He at the 1/2⟨111⟩ 71° mixed dislocation in bcc elements", "what_changes": "the host", "about": "These values are gathered from the members' own records, and the series may have further members that aren't given here. A pair of members is compared in the methods that have both. The methods disagree on it if two put it in opposite orders, each by more than any stated margin, and it's otherwise too close to tell if one is within that margin. Signs are counted likewise. A percentage is null where the mean size is within the margin. Agreement between methods doesn't show that they're right.", "quantities": [{"quantity": "the binding energy at the best place found, in eV (positive for attraction)", "methods_and_checks": ["Plane-wave PAW DFT, on periodic arrays of dislocations 1 to 4 nm apart. PBEsol relaxed the structures, or RPBE those of Fe, Co and Ni, and the other methods are single points. This kind of calculation narrowly missed its check against measurements. r²SCAN gave 9 of 13 bindings within a factor of 1.5 (median error 18%), while H in Al, N in Fe, O in Ta and Ag in Al were 36 to 70% too weak. Differences between like cases had 13 of 16 signs right, but a median error of 53%, where 50% was allowed. That covers only the hosts Al, Fe, Ni, Cu, Ag, Ta and W."], "members": [{"member": "Nb", "PBEsol": 0.5, "r²SCAN": 0.48, "RPBE": 0.59}, {"member": "Mo", "PBEsol": 2.18, "r²SCAN": 2.2, "RPBE": 2.21}, {"member": "Ta", "PBEsol": 0.63, "r²SCAN": 0.62, "RPBE": 0.72}, {"member": "W", "PBEsol": 2.95, "r²SCAN": 3.07, "RPBE": 3.04}], "agreement": {"margin": 0.03, "all methods": {"on_each_member's_sign": {"agree": 4, "disagree": 0}, "on_each_pair's_order": {"agree": 6, "disagree": 0}}, "r²SCAN against PBEsol": {"on_each_member's_sign": {"agree": 4, "disagree": 0}, "on_each_pair's_order": {"agree": 6, "disagree": 0}, "mean_difference": 0.0275, "mean_absolute_difference_as_percent_of_the_mean_size": 2.7, "mean_absolute_difference_in_changes_between_members_as_percent_of_their_mean_size": 5.1}, "RPBE against PBEsol": {"on_each_member's_sign": {"agree": 4, "disagree": 0}, "on_each_pair's_order": {"agree": 6, "disagree": 0}, "mean_difference": 0.075, "mean_absolute_difference_as_percent_of_the_mean_size": 4.8, "mean_absolute_difference_in_changes_between_members_as_percent_of_their_mean_size": 2.0}}}]}